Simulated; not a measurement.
{"material": "F-43m BeS(100) on P4₂/mmc PtS(101)", "family": "junctions of semiconductors and insulators", "design": {"substrate": "PtS", "film": "BeS", "fit": 1}, "method": "One abrupt interface between two stoichiometric slabs in vacuum, at 0 K, with the film strained to the substrate. Indices are on the axes of each space group's standard setting. Each crystal was relaxed beforehand in r²SCAN+rVV10 in VASP. The learned potential PET-MAD ranked its faces and endings, and with D3 chose the arrangement, and but for magnetic metals and some other magnets set the film's thinning and inner displacements and each slab's far face, which DFT holds as they are. r²SCAN+rVV10 in our DFT code (PAW, 480 eV, dipole correction) relaxed up to 6 Å on each side of the interface, and the same atoms of each slab alone, for up to three pairs of endings. The values are those of the pair with the highest work of separation less the cost of its two cuts, which is the potential's less what the bare slabs gain in DFT. Band edges are those of the unstrained bulk crystals in HSE06, plus any spin–orbit shift from r²SCAN in VASP, lined up by the atoms' potentials in each slab's middle, and followed to the interface along any field there.", "check_against_measurements": {"summary": "The valence offsets were compared with published measurements on 103 pairs, whatever face was measured, and the conduction offsets on 40, many of them derived from measured gaps. They were 0.91 and 0.93 eV off (root mean square). Half of the valence offsets were within 0.38 eV, but 19 missed by over 1 eV, and the worst by 3.9 eV. Sorted afterwards, those with a face that is said to be made neutral by a partly filled plane, or with a warning of a field, did no better than predicting no change, and those with a gap of over 6 eV were about 1.2 eV off. The work and the dipole are unchecked. About a fifth of the library was added after this comparison: most of its magnets, ordered alloys and semimetals, every crystal of over 24 atoms, and those with Pr, Nd or a noble gas.", "properties": {"valence offset": {"bar": "missed, with a mean error in a change of 0.92 eV, against a bar of 0.35 and 1.76 for predicting no change", "least_change_taken_as_resolved": "0.95 eV"}, "conduction offset": {"bar": "missed, with a mean error in a change of 0.70 eV, against a bar of 0.35 and 1.42 for predicting no change", "least_change_taken_as_resolved": "0.95 eV"}}}, "known_limit": "Our DFT code often warns that a k-mesh, which is shifted off Γ, lacks the crystal's symmetry. For 107 bulk crystals with that warning, the HSE06 gaps were within 0.1 eV of VASP's. Its effect on the slabs is untested.", "warnings": ["Nothing tests how far the two crystals would react in time, or whether this interface could be grown. Other faces, endings or oxygen contents can give very different values."], "caution": "Some of these results are doubtful; see the notes after them.", "substrate": {"formula": "PtS", "space_group": "P4_2/mmc", "lattice_lengths_A": [3.476, 3.476, 6.121], "face": "(101)", "cells_in_the_ending": 1, "outer_planes_before_relaxing": "S, Pt₂ at 0.8 Å, S at 1.5 Å", "on_the_relaxed_bare_face": "each element's outermost atom lies at a depth of 0.0 Å for S and 0.8 Å for Pt", "hse06_gap_eV": 1.57, "r2scan_rvv10_gap_without_spin_orbit_coupling_eV": 0.8, "spin_orbit_coupling_included": true, "bare_ionisation_energy_eV": 6.04, "bare_electron_affinity_eV": 4.48}, "film": {"formula": "BeS", "space_group": "F-43m", "lattice_lengths_A": [4.865, 4.865, 4.865], "face": "(100)", "cells_in_the_ending": 2, "outer_planes_before_relaxing": "Be, S₂ at 1.2 Å, Be₂ at 2.4 Å", "on_the_relaxed_bare_face": "each element's outermost atom lies at a depth of 0.0 Å for Be and 0.2 Å for S", "note": "The lattice lengths are the unstrained crystal's, and the bare levels the strained film's.", "hse06_gap_eV": 4.08, "r2scan_rvv10_gap_without_spin_orbit_coupling_eV": 3.53, "spin_orbit_coupling_included": false, "bare_ionisation_energy_eV": 6.75, "bare_electron_affinity_eV": 2.67}, "fit": "4 cells of BeS(100) on 2 of PtS(101), with [01-1] along [010], in 48.9 Å² and 128 atoms; the film is strained by +2.3% and +1.1% in the plane and −1.4% along its normal", "values": {"valence_offset_eV": -0.64, "conduction_offset_eV": 1.88, "work_of_separation_J_per_m2": 0.71, "shortest_distance_across_A": 2.11, "interface_dipole_eV": 0.07, "alignment": "straddling (type I), with the lower conduction edge in PtS and the higher valence edge in PtS"}, "standard_errors": {}, "definitions": {"valence_offset_eV": "The film's valence edge less the substrate's.", "conduction_offset_eV": "The film's conduction edge less the substrate's.", "work_of_separation_J_per_m2": "The energy to part the interface into two relaxed slabs, with the film still strained.", "shortest_distance_across_A": "The shortest distance between an atom of the substrate and one of the film.", "interface_dipole_eV": "How far joining raises the film's levels against the substrate's, from where a common vacuum level puts them."}, "search": ["the learned potential PET-MAD, with D3's dispersion, relaxed 32 placings of 2 pairs of endings, and has a work of separation of 0.99 J/m² for this one", "PtS ends, before relaxing and in one cell of its face, in S, Pt₂ at 0.8 Å, S at 1.5 Å", "BeS(100) is made neutral by a partly filled outer plane, and ends, before relaxing and in 2 cells of its face, in Be, S₂ at 1.2 Å, Be₂ at 2.4 Å"], "other_endings": ["in the same DFT with BeS ending in S, Be₂ at 1.2 Å, S₂ at 2.4 Å, which ranks 0.20 J/m² behind: valence offset −2.17 eV, conduction offset +0.34 eV, dipole +0.45 eV and work of separation 0.63 J/m², with a bare ionisation energy of 8.66 eV for BeS and Be–S nearest across (its joined cell's furthest atom, of S, moved 0.96 Å)"], "bonding": "shortest distance across 2.11 Å (Be–S, the film's atom first); contacts within 1.17 times their covalent radii and 0.7 Å of both atoms' shortest: Be–S 4.1 per nm² at 2.11–2.19 Å, Be–Pt 4.1 per nm² at 2.35–2.63 Å, S–Pt 4.1 per nm² at 2.62–2.68 Å", "structure": {"cell_A": [[6.953, 0.0, 0.0], [0.0, 7.04, 0.0], [0.0, 0.0, 56.0]], "symbols": "S Pt Pt S S Pt Pt S S Pt Pt S S Pt Pt S S Pt Pt S S Pt Pt S S Pt Pt S S Pt Pt S S Pt Pt S S Pt Pt S S Pt Pt S S Pt Pt S S Pt Pt S S Pt Pt S S Pt Pt S S Pt Pt S Be S S Be Be S S Be Be S S Be Be S S Be Be S S Be Be S S Be Be S S Be Be S S Be Be S S Be Be S S Be Be S S Be Be S S Be Be S S Be Be S S Be Be S S Be Be S S Be", "substrate_atoms": 64, "positions_from_the_learned_potential_A": [[6.95, 3.45, 7.28], [1.74, 2.14, 8.07], [0.0, 5.55, 8.09], [0.0, 0.76, 8.73], [0.0, 5.12, 10.29], [1.74, 3.78, 11.0], [0.0, 0.27, 11.01], [0.0, 2.45, 11.77], [0.0, 6.83, 13.27], [1.74, 5.5, 14.03], [0.0, 1.98, 14.03], [0.0, 4.16, 14.78], [0.0, 1.5, 16.29], [1.74, 0.17, 17.05], [0.0, 3.69, 17.05], [0.0, 5.88, 17.81], [0.0, 3.22, 19.32], [1.74, 1.89, 20.07], [0.0, 5.41, 20.07], [0.0, 0.56, 20.83], [0.0, 4.94, 22.34], [1.74, 3.61, 23.1], [0.0, 0.09, 23.1], [0.0, 2.28, 23.85], [6.93, 6.66, 25.38], [1.72, 5.33, 26.17], [6.93, 1.83, 26.12], [6.95, 3.98, 26.94], [6.83, 1.36, 28.36], [1.63, 7.0, 28.89], [6.81, 3.53, 29.21], [6.86, 5.72, 29.64], [3.48, 3.45, 7.28], [5.21, 2.14, 8.07], [3.48, 5.55, 8.09], [3.48, 0.76, 8.73], [3.48, 5.12, 10.29], [5.22, 3.78, 11.0], [3.48, 0.27, 11.01], [3.48, 2.45, 11.77], [3.48, 6.83, 13.27], [5.21, 5.5, 14.03], [3.48, 1.98, 14.03], [3.48, 4.16, 14.78], [3.48, 1.5, 16.29], [5.21, 0.17, 17.05], [3.48, 3.69, 17.05], [3.48, 5.88, 17.81], [3.48, 3.22, 19.32], [5.21, 1.89, 20.07], [3.48, 5.41, 20.07], [3.48, 0.56, 20.83], [3.48, 4.94, 22.34], [5.21, 3.61, 23.1], [3.48, 0.09, 23.1], [3.48, 2.28, 23.85], [3.46, 6.65, 25.36], [5.2, 5.34, 26.2], [3.44, 1.81, 26.1], [3.45, 3.98, 26.88], [3.35, 1.33, 28.34], [5.11, 7.0, 28.86], [3.11, 3.52, 29.1], [3.44, 5.67, 29.69], [0.67, 3.67, 48.72], [4.14, 2.03, 48.61], [4.14, 5.32, 48.61], [5.88, 1.91, 47.37], [5.88, 5.43, 47.37], [5.88, 3.67, 46.17], [2.39, 3.67, 46.17], [0.66, 3.67, 44.96], [4.14, 3.67, 44.97], [4.14, 1.91, 43.79], [4.14, 5.43, 43.79], [5.88, 1.91, 42.59], [5.88, 5.43, 42.59], [5.88, 3.67, 41.39], [2.4, 3.67, 41.39], [0.66, 3.67, 40.19], [4.14, 3.67, 40.19], [4.14, 1.91, 38.99], [4.14, 5.43, 38.99], [5.88, 1.91, 37.79], [5.88, 5.43, 37.79], [5.88, 3.67, 36.6], [2.4, 3.67, 36.6], [0.66, 3.67, 35.42], [4.14, 3.67, 35.41], [4.13, 1.95, 34.23], [4.15, 5.38, 34.18], [5.87, 1.94, 33.03], [2.39, 1.89, 33.04], [5.95, 3.61, 31.63], [2.35, 3.55, 31.67], [4.12, 4.15, 31.08], [4.14, 0.15, 48.72], [0.66, 5.55, 48.61], [0.66, 1.8, 48.61], [2.4, 5.43, 47.37], [2.4, 1.91, 47.37], [2.4, 0.15, 46.17], [5.87, 0.15, 46.17], [4.14, 0.15, 44.96], [0.66, 0.15, 44.97], [0.66, 5.43, 43.79], [0.66, 1.91, 43.79], [2.4, 5.43, 42.59], [2.4, 1.91, 42.59], [2.4, 0.15, 41.39], [5.88, 0.15, 41.39], [4.14, 0.15, 40.19], [0.66, 0.15, 40.19], [0.66, 5.43, 38.99], [0.66, 1.91, 38.99], [2.4, 5.43, 37.79], [2.4, 1.91, 37.79], [2.4, 0.15, 36.6], [5.88, 0.15, 36.6], [4.14, 0.15, 35.37], [0.66, 0.16, 35.38], [0.67, 5.39, 34.21], [0.65, 1.96, 34.23], [2.39, 5.42, 33.0], [5.91, 5.47, 32.97], [2.4, 0.16, 31.98], [5.77, 0.24, 31.96], [0.61, 6.93, 31.2]], "relaxed_positions_A": [[6.95, 3.45, 7.28], [1.74, 2.14, 8.07], [0.0, 5.55, 8.09], [0.0, 0.76, 8.73], [0.0, 5.12, 10.29], [1.74, 3.78, 11.0], [0.0, 0.27, 11.01], [0.0, 2.45, 11.77], [0.0, 6.83, 13.27], [1.74, 5.5, 14.03], [0.0, 1.98, 14.03], [0.0, 4.16, 14.78], [0.0, 1.5, 16.29], [1.74, 0.17, 17.05], [0.0, 3.69, 17.05], [0.0, 5.88, 17.81], [0.0, 3.22, 19.32], [1.74, 1.89, 20.07], [0.0, 5.41, 20.07], [0.0, 0.56, 20.83], [0.0, 4.94, 22.34], [1.74, 3.61, 23.1], [0.0, 0.09, 23.1], [0.0, 2.28, 23.85], [6.94, 6.66, 25.38], [1.74, 5.33, 26.18], [6.93, 1.83, 26.13], [6.95, 3.98, 26.95], [6.85, 1.35, 28.36], [1.64, 6.96, 28.87], [6.81, 3.53, 29.22], [6.88, 5.71, 29.65], [3.48, 3.45, 7.28], [5.21, 2.14, 8.07], [3.48, 5.55, 8.09], [3.48, 0.76, 8.73], [3.48, 5.12, 10.29], [5.22, 3.78, 11.0], [3.48, 0.27, 11.01], [3.48, 2.45, 11.77], [3.48, 6.83, 13.27], [5.21, 5.5, 14.03], [3.48, 1.98, 14.03], [3.48, 4.16, 14.78], [3.48, 1.5, 16.29], [5.21, 0.17, 17.05], [3.48, 3.69, 17.05], [3.48, 5.88, 17.81], [3.48, 3.22, 19.32], [5.21, 1.89, 20.07], [3.48, 5.41, 20.07], [3.48, 0.56, 20.83], [3.48, 4.94, 22.34], [5.21, 3.61, 23.1], [3.48, 0.09, 23.1], [3.48, 2.28, 23.85], [3.47, 6.65, 25.37], [5.21, 5.34, 26.2], [3.43, 1.81, 26.11], [3.47, 3.97, 26.9], [3.35, 1.32, 28.34], [5.13, 6.96, 28.84], [3.14, 3.5, 29.12], [3.45, 5.66, 29.67], [0.65, 3.69, 48.8], [4.12, 2.05, 48.69], [4.12, 5.34, 48.69], [5.86, 1.93, 47.46], [5.86, 5.45, 47.45], [5.86, 3.69, 46.25], [2.38, 3.69, 46.25], [0.64, 3.69, 45.04], [4.12, 3.69, 45.05], [4.12, 1.93, 43.87], [4.12, 5.45, 43.87], [5.86, 1.93, 42.67], [5.86, 5.45, 42.67], [5.86, 3.69, 41.47], [2.38, 3.69, 41.47], [0.65, 3.69, 40.27], [4.12, 3.69, 40.27], [4.12, 1.93, 39.08], [4.12, 5.45, 39.08], [5.86, 1.93, 37.87], [5.86, 5.45, 37.87], [5.86, 3.69, 36.68], [2.38, 3.69, 36.68], [0.64, 3.69, 35.49], [4.12, 3.68, 35.49], [4.11, 1.96, 34.3], [4.13, 5.4, 34.25], [5.85, 1.95, 33.11], [2.38, 1.9, 33.09], [5.95, 3.63, 31.7], [2.36, 3.54, 31.68], [4.14, 4.18, 31.14], [4.13, 0.17, 48.8], [0.64, 5.57, 48.69], [0.65, 1.82, 48.69], [2.38, 5.45, 47.46], [2.38, 1.93, 47.45], [2.39, 0.17, 46.25], [5.85, 0.17, 46.25], [4.12, 0.17, 45.04], [0.64, 0.17, 45.05], [0.65, 5.45, 43.87], [0.65, 1.93, 43.87], [2.38, 5.45, 42.67], [2.38, 1.93, 42.67], [2.38, 0.17, 41.47], [5.86, 0.17, 41.47], [4.12, 0.17, 40.27], [0.65, 0.17, 40.27], [0.65, 5.45, 39.08], [0.65, 1.93, 39.08], [2.38, 5.45, 37.87], [2.38, 1.93, 37.87], [2.38, 0.17, 36.68], [5.86, 0.17, 36.68], [4.12, 0.17, 35.46], [0.65, 0.18, 35.46], [0.65, 5.41, 34.28], [0.64, 1.98, 34.3], [2.38, 5.48, 33.07], [5.89, 5.51, 33.06], [2.36, 0.18, 32.0], [5.73, 0.26, 32.0], [0.55, 6.92, 31.27]], "largest_force_eV_per_A": 0.015}, "notes_on_the_results": {"warnings": ["BeS's bare levels, and so the dipole, are those of its partly filled plane, and may be far from a real surface's. So may the line-up, where the crystals hardly bond."]}, "run_times": ["structure search with the learned potential PET-MAD and D3 (128 atoms): 318 s on 16 vCPUs (AMD EPYC).", "r²SCAN+rVV10 potentials and edges of a bulk crystal in our DFT code, 2 runs (2 to 4 atoms): 4 to 8 s each on 16 vCPUs (AMD EPYC, Intel Xeon).", "HSE06 band edges of a bulk crystal in our DFT code, 2 runs (2 to 4 atoms): 6 to 8 s each on 16 vCPUs (AMD EPYC, Intel Xeon).", "r²SCAN+rVV10 relaxation of a slab in our DFT code, 5 runs (64 to 128 atoms): 35 to 422 s each on 16 vCPUs (AMD EPYC, Intel Xeon).", "r²SCAN+rVV10 single point of a slab in our DFT code, 5 runs (64 to 128 atoms): 34 to 305 s each on 16 vCPUs (AMD EPYC, Intel Xeon)."]}